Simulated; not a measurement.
{"film": "amorphous In–Ga–Zn oxide (In:Ga:Zn = 1:1:4)", "defect": "an oxygen vacancy", "series": "Oxygen vacancies in amorphous In–Ga–Zn oxide (In:Ga:Zn = 1:1:4), from site to site", "method": "Plane-wave PAW DFT in our DFT code, at the one k-point (¼, ¼, ¼) and at the film's own fixed lattice. r²SCAN found the structures, with the middle of a smooth cutoff at 330 eV in the searches and then at 540 eV. HSE06, DD-PBE0 and HISS are single points at those structures, at 510 eV. DD-PBE0 has 1/ε∞ = 0.272 of exact exchange, by the film's calculated ε∞, and HISS is a double range-separated hybrid. An even number of electrons was relaxed without spin, and then tested for a lower magnetic state in r²SCAN, but in the hybrids only at saddles with a narrow gap. \"HSE06, relaxed\" is no single point, but has each structure converged again in HSE06. At each charge DFT relaxed starting structures about the site, and for a full shell that stayed there a learned potential proposed more. The lowest form at the site was taken, which needn't be the lowest in the cell. Where hops were searched, it then settled, step by step, into any lower minimum that it reaches with its electrons kept, either over less than 0.2 eV or, if that minimum is no hop away, by a way no higher than its lowest hop. Values are for the settled form unless they say otherwise. A vacancy lies at that O site of the perfect film which is left over when all O are matched to those by the least movement, so it can move while trapped electrons stay on some of the same metals. An ionised one often settles at another site, and its main level then includes that move. Annealing, which wasn't done, would let an ionised one find lower sites and the glass close up further about it, and so raise its levels. A hop moves an O or H by over 1.5 Å to another site, or changes what an H is bonded to. It keeps any trapped electrons at every minimum and saddle on its way, and in r²SCAN has a barrier back of at least 0.15 eV. Its barrier is r²SCAN's highest saddle over the start, with no zero-point energy or correction for images. Where it has several, those within 0.1 eV of that one were tested too, and some lower ones, as where its prefactor is large. Its rate adds the waiting time over any of them that lengthens the wait by a quarter or more in some method. An untested one may still be the slowest. A rate is along that one way, and counts no time in any minimum but the start. A hop's end may fall further. A single hop may be undone, so these aren't the activation energies of diffusion. Climbing-image nudged elastic bands (NEBs) ran towards the likeliest neighbouring minima. A saddle was sought at each hump, and any that converged was relaxed down both sides, until saddles, or NEBs with no hump, joined the two ends, or a few rounds had run. The lowest hops found are given, with each sort of end in turn. Rates are from harmonic transition-state theory with quantum modes and no thermal expansion, times Skodje and Truhlar's tunnelling factor for a parabolic barrier. A prefactor is one saddle's rate divided by exp(−barrier/kT), so it includes the zero-point energy, which the barrier leaves out. Every method's rate has r²SCAN's prefactor, in which any other mode within 15 cm⁻¹ of zero counts as 15. The modes are the whole cell's, at the lower cutoff. Structures and charges are r²SCAN's. In, Ga and Zn count as bonded to O within 2.65, 2.35 and 2.5 Å, and to H within 2.45, 2.2 and 2.25. A bond to O is broken or made if it passes that by 0.15 Å on both sides. Coordinates are in Å from the O, the vacant site, the H or the middle of two H.", "film's_making": "The film is modelled by 6 cubic, periodic and stoichiometric cells of 156 atoms, with no surface and no hydrogen of their own. A learned potential cooled each from a melt, at 10 K/ps from 1,900 to 700 K, at no pressure. 2 more of this film's cells were dropped for beginning to crystallise. r²SCAN relaxed the cells to zero pressure, though a cube keeps a shear stress of about 1 GPa, and aged them: it put a vacancy (neutral, and +2) or a proton at each O, or a hydride beside each metal atom, relaxed, undid that and relaxed again, and kept any form that was over 0.04 eV lower with no O–O or metal–metal bond. A wider search can still find lower ones. A sputtered or ALD film isn't made so, and its structure may differ.", "known_errors": "At 34 sites r²SCAN's search was repeated with twice the effort and another seed. Of their 50 lowest barriers, 37 stayed within 0.05 eV. The rest moved by a median of 24%, and three several-fold, mostly as the defect began in another form. At the full cutoff and with opposite finite differences, 12 hops' r²SCAN prefactors moved by 0.08 of a decade (root mean square; 20%), but the harmonic approximation itself wasn't tested. Converged again in cells eight times as large, in r²SCAN at the lower cutoff, 61 barriers moved by 0.10 eV (root mean square; 12% of their mean), and most where the defect rearranges the film widely. Nine more had saddles whose filled level lay over r²SCAN's conduction edge or within 0.3 eV of it, and at least four of those ionised. Even with their electrons kept at the defect, the nine fell by 25% on average (17% in HSE06 at those structures), and two by over 75%. At the same structures, 31 r²SCAN barriers differed in VASP by 0.05 eV (root mean square; 6%). Against the RPA at the same structures, 36 barriers of defects with H were on average 12% lower in r²SCAN, and 7 to 8% in HSE06 and DD-PBE0, while HISS's scattered by 12%. For 24 of bare vacancies, the root mean square difference was 5% in HSE06 and DD-PBE0, 10% in r²SCAN and 14% in HISS. ", "lab_check": "We found no measured barrier or rate that is known to be this defect's, so these values are unchecked. Models of films' anneals and transistors' drift that were built on like calculations have missed their tests against measurements.", "cell": {"atoms": "In12 Ga12 Zn48 O84", "side_Å": 12.46, "film's_density_g/cm³": 5.7}, "site": "cell 3, site 83 (InGaZn), an O that was chosen at random, apart from its cell's others", "charges": [{"charge": "+2", "start": {"vacant_O_site_in_the_perfect_film,_which_isn't_the_chosen_one": {"its_metals_(and_how_many_O_each_has)": "Zn at 1.96 Å (4 O), In at 2.06 Å (5 O), Zn at 2.07 Å (5 O), Zn at 2.24 Å (5 O)", "Bader_charge_e": -1.26, "electron's_potential_energy_over_the_mean_at_O_eV": 0.25}}, "search": "20 relaxations at neighbouring places, 44 NEBs and 53 saddles, after pooling with another search in this cell", "hops": [{"hop": "the vacancy moves", "saddles_on_the_way": 2, "film's_change": {"furthest_move": "O by 1.83 Å", "move_over_0.5_Å": "2 O, 4 Zn and 2 In", "bonds_broken": "1 In–O and 3 Zn–O", "bonds_made": "5 Zn–O"}, "saddle": {"its_unstable_mode_moves_most": "O", "moving_O's_metals": "Zn at 1.87 Å (4 O), In at 2.06 Å (4 O), Zn at 2.25 Å (5 O)", "atoms_within_3.5_Å_of_the_moving_O_xyz": "O 0.00 0.00 0.00; Zn 0.39 -1.80 0.34; In 0.98 1.08 1.46; Zn -2.06 0.81 -0.39; O -0.94 1.72 -1.81; In 0.17 0.28 -2.78; O -2.67 -0.97 -0.14; O 1.58 2.53 0.13; Zn -0.18 3.14 -0.70; O -0.62 -3.11 -0.66; O 2.51 -0.09 2.18; Zn -2.09 -2.18 -1.57; O -0.50 2.02 2.69; O 2.28 -2.48 0.50", "imaginary_wavenumber_cm⁻¹": 81}, "end": {"metals_about_the_emptied_site": "In2Zn2"}, "end_over_the_start_eV": {"r²SCAN": -0.03, "HSE06": -0.05, "DD-PBE0": -0.06, "HISS": -0.05, "HSE06, relaxed": -0.05}, "barrier_eV": {"r²SCAN": 0.44, "HSE06": 0.46, "DD-PBE0": 0.47, "HISS": 0.51, "HSE06, relaxed": 0.46}, "barrier's_range_across_methods": {"eV": 0.06, "percent_of_their_mean": 14}, "repeats": [{"method": "r²SCAN in VASP 6.6.1, with its usual PAW potentials (In_d, Ga_d, Zn, O and H), at 600 eV and at the same k-point and structures. Where a filled level lies within 0.5 eV of the conduction edge, the lower of a singlet and a triplet is taken. A charged cell's PBEsol start warns of BRMIX, as it begins from neutral atoms.", "barrier_eV": 0.47}], "zero-point_change_eV": -0.02, "rates": {"100 °C": {"prefactor_THz": 4.0, "log10_of_the_rate_per_second": {"r²SCAN": 6.6, "HSE06": 6.3, "DD-PBE0": 6.3, "HISS": 5.8, "HSE06, relaxed": 6.4}, "range_in_decades": 0.9}, "250 °C": {"prefactor_THz": 4.0, "log10_of_the_rate_per_second": {"r²SCAN": 8.3, "HSE06": 8.1, "DD-PBE0": 8.1, "HISS": 7.7, "HSE06, relaxed": 8.1}, "range_in_decades": 0.6}, "400 °C": {"prefactor_THz": 3.9, "log10_of_the_rate_per_second": {"r²SCAN": 9.3, "HSE06": 9.1, "DD-PBE0": 9.1, "HISS": 8.8, "HSE06, relaxed": 9.1}, "range_in_decades": 0.5}}}, {"hop": "the vacancy moves", "saddles_on_the_way": 4, "at_the_highest": "a rearrangement on the way", "film's_change": {"furthest_move": "O by 1.58 Å", "move_over_0.5_Å": "10 O, 8 Zn, 1 In and 2 Ga", "bonds_broken": "1 Ga–O and 9 Zn–O", "bonds_made": "2 In–O, 2 Ga–O and 8 Zn–O"}, "saddle": {"its_unstable_mode_moves_most": "O", "moving_O's_metals": "Ga at 1.83 Å (4 O), Zn at 1.88 Å (3 O)", "atoms_within_3.5_Å_of_the_moving_O_xyz": "O 0.00 0.00 0.00; Ga 1.25 1.16 0.67; Zn -0.32 -1.53 1.05; Ga 1.04 0.37 -2.23; Zn -1.52 1.40 1.63; O 1.62 1.75 -1.11; O -0.90 0.70 -2.49; O 2.64 -0.06 0.78; O -2.14 -1.89 -0.64; O -0.62 2.84 0.50; Zn -1.04 2.45 -1.39; O -0.56 0.51 3.03; O -3.17 0.62 0.88; O -1.78 -1.88 2.29; O 1.19 -2.73 1.80", "imaginary_wavenumber_cm⁻¹": 128}, "end": {"metals_about_the_emptied_site": "InGaZn"}, "end_over_the_start_eV": {"r²SCAN": 0.75, "HSE06": 0.76, "DD-PBE0": 0.78, "HISS": 0.85, "HSE06, relaxed": 0.75}, "barrier_eV": {"r²SCAN": 0.94, "HSE06": 0.94, "DD-PBE0": 0.94, "HISS": 0.96, "HSE06, relaxed": 0.93}, "barrier's_range_across_methods": {"eV": 0.03, "percent_of_their_mean": 3}, "zero-point_change_eV": 0.02, "rates": {"100 °C": {"prefactor_THz": 1.7, "log10_of_the_rate_per_second": {"r²SCAN": -0.5, "HSE06": -0.5, "DD-PBE0": -0.5, "HISS": -0.7, "HSE06, relaxed": -0.3}, "range_in_decades": 0.4}, "250 °C": {"prefactor_THz": 2.0, "log10_of_the_rate_per_second": {"r²SCAN": 3.2, "HSE06": 3.2, "DD-PBE0": 3.2, "HISS": 3.0, "HSE06, relaxed": 3.3}, "range_in_decades": 0.3}, "400 °C": {"prefactor_THz": 2.1, "log10_of_the_rate_per_second": {"r²SCAN": 5.3, "HSE06": 5.3, "DD-PBE0": 5.3, "HISS": 5.1, "HSE06, relaxed": 5.3}, "range_in_decades": 0.2}}}, {"hop": "the vacancy moves", "saddles_on_the_way": 5, "film's_change": {"furthest_move": "O by 2.21 Å", "move_over_0.5_Å": "6 O, 9 Zn and 1 In", "bonds_broken": "2 Ga–O and 7 Zn–O", "bonds_made": "1 In–O, 1 Ga–O and 8 Zn–O"}, "saddle": {"its_unstable_mode_moves_most": "O", "moving_O's_metals": "Zn at 2.00 Å (4 O), In at 2.09 Å (4 O), Zn at 2.31 Å (4 O)", "atoms_within_3.5_Å_of_the_moving_O_xyz": "O 0.00 0.00 0.00; Zn 0.68 -1.62 -0.96; In -1.68 0.72 -1.01; Zn 0.26 -0.23 2.28; Ga 1.44 1.70 -1.15; O -0.48 2.45 -1.28; O 0.31 1.64 2.42; O 0.84 -0.87 -2.75; O -0.81 -3.04 -0.94; O 1.97 -2.75 0.00; O 3.13 0.96 -1.12; O 1.77 3.01 0.20", "imaginary_wavenumber_cm⁻¹": 136}, "end": {"metals_about_the_emptied_site": "InZn3"}, "end_over_the_start_eV": {"r²SCAN": 0.58, "HSE06": 0.59, "DD-PBE0": 0.57, "HISS": 0.52, "HSE06, relaxed": 0.58}, "barrier_eV": {"r²SCAN": 1.06, "HSE06": 1.14, "DD-PBE0": 1.14, "HISS": 1.25, "HSE06, relaxed": 1.13}, "barrier's_range_across_methods": {"eV": 0.19, "percent_of_their_mean": 16}, "zero-point_change_eV": -0.02, "rates": {"100 °C": {"prefactor_THz": 29.0, "log10_of_the_rate_per_second": {"r²SCAN": -0.8, "HSE06": -1.9, "DD-PBE0": -2.0, "HISS": -3.4, "HSE06, relaxed": -1.8}, "range_in_decades": 2.5}, "250 °C": {"prefactor_THz": 29.0, "log10_of_the_rate_per_second": {"r²SCAN": 3.3, "HSE06": 2.5, "DD-PBE0": 2.5, "HISS": 1.5, "HSE06, relaxed": 2.6}, "range_in_decades": 1.8}, "400 °C": {"prefactor_THz": 29.0, "log10_of_the_rate_per_second": {"r²SCAN": 5.5, "HSE06": 4.9, "DD-PBE0": 4.9, "HISS": 4.1, "HSE06, relaxed": 5.0}, "range_in_decades": 1.4}}}]}, {"charge": "0", "start": {"vacant_O_site_in_the_perfect_film": {"its_metals_(and_how_many_O_each_has)": "Ga at 1.82 Å (4 O), Zn at 1.95 Å (4 O), In at 2.16 Å (5 O)", "Bader_charge_e": -1.3, "electron's_potential_energy_over_the_mean_at_O_eV": 0.34}, "trapped_electrons": {"of_the_highest_filled_level": "Ga with 3 O has 24% (and gains 0.76 e), Zn with 3 O has 16% (and gains 0.34 e)", "closest_of_those_metals": "Ga–Zn at 2.62 Å, against 3.43 in the perfect film"}}, "search": "12 relaxations at neighbouring places, 13 NEBs and 17 saddles", "ionising": "It can give electrons to the conduction band. In r²SCAN the lowest such way found has its top 0.09 eV over the start. That is only an upper bound, and has no rate, since the band lies well over its true edge at this k-point. That way is lower than any hop that was found at this charge, so in r²SCAN it would probably ionise first.", "hops": [{"hop": "the vacancy moves", "saddles_on_the_way": 2, "film's_change": {"furthest_move": "O by 2.32 Å", "move_over_0.5_Å": "5 O, 5 Zn, 2 Ga and 1 In", "bonds_broken": "2 In–O and 5 Zn–O", "bonds_made": "1 In–O, 2 Ga–O and 5 Zn–O"}, "saddle": {"its_unstable_mode_moves_most": "O", "moving_O's_metals": "Ga at 1.91 Å (4 O), Ga at 1.97 Å (4 O), Zn at 2.04 Å (4 O), In at 2.49 Å (4 O)", "atoms_within_3.5_Å_of_the_moving_O_xyz": "O 0.00 0.00 0.00; Ga -0.37 0.53 -1.80; Ga -0.81 1.60 0.81; Zn 1.95 0.46 -0.38; In 1.09 -1.06 1.97; O -0.73 2.21 -0.98; O 1.42 0.13 -2.26; O -2.26 0.70 1.37; Zn -2.42 -1.20 1.22; O -0.89 -2.36 1.89; O 2.27 2.25 0.39", "imaginary_wavenumber_cm⁻¹": 54}, "end": {"trapped_electrons": {"of_the_highest_filled_level": "In with 3 O has 26% (and gains 0.81 e), Zn with 3 O has 14% (and gains 0.31 e)", "closest_of_those_metals": "In–Zn at 2.62 Å, against 3.40 in the perfect film"}, "metals_about_the_emptied_site": "InGaZn"}, "end_over_the_start_eV": {"r²SCAN": 0.37, "HSE06": 0.27, "DD-PBE0": 0.25, "HISS": 0.22, "HSE06, relaxed": 0.27}, "barrier_eV": {"r²SCAN": 1.19, "HSE06": 1.23, "DD-PBE0": 1.28, "HISS": 1.45}, "barrier's_range_across_methods": {"eV": 0.27, "percent_of_their_mean": 21}, "repeats": [{"method": "r²SCAN in VASP 6.6.1, with its usual PAW potentials (In_d, Ga_d, Zn, O and H), at 600 eV and at the same k-point and structures. Where a filled level lies within 0.5 eV of the conduction edge, the lower of a singlet and a triplet is taken. A charged cell's PBEsol start warns of BRMIX, as it begins from neutral atoms.", "barrier_eV": 1.3}], "zero-point_change_eV": 0.03, "rates": {"100 °C": {"prefactor_THz": 6.9, "log10_of_the_rate_per_second": {"DD-PBE0": -4.5, "HISS": -6.8}, "range_in_decades": 2.3}, "250 °C": {"prefactor_THz": 8.7, "log10_of_the_rate_per_second": {"DD-PBE0": 0.6, "HISS": -1.1}, "range_in_decades": 1.6}, "400 °C": {"prefactor_THz": 9.6, "log10_of_the_rate_per_second": {"DD-PBE0": 3.4, "HISS": 2.1}, "range_in_decades": 1.3}}, "notes": ["At the saddle, in r²SCAN and HSE06, the highest filled level lies over the conduction edge or within 0.3 eV of it, so in a larger cell the band may take its electrons.", "At the saddle, a run in relaxed HSE06 failed."]}]}], "note_on_the_runs": "A run of rough relaxations has up to four, with the time of all and the steps of the longest.", "run_times": ["rough r²SCAN relaxations of a search, in our DFT code, 9 runs (155 atoms): 231 to 491 s each on 8 vCPUs (AMD EPYC).", "rough r²SCAN bands, with their saddles and descents, in our DFT code, 57 runs (155 atoms): 109 to 1,370 s each on 8 vCPUs (AMD EPYC, AMD EPYC 9755, Intel Xeon).", "a rough r²SCAN saddle and its descents, in our DFT code (155 atoms): 298 s on 4 vCPUs (AMD EPYC 9755).", "r²SCAN saddle search and single point, in our DFT code, 5 runs (155 atoms): 246 to 486 s each on 8 vCPUs (AMD EPYC, AMD EPYC 9755).", "single points in HSE06, DD-PBE0, HISS, with the search for lower states, in our DFT code, 6 runs (155 atoms): 35 to 92 s each on one H200.", "HSE06 saddle search and single point, in our DFT code, 2 runs (155 atoms): 28 to 32 s each on one H200.", "r²SCAN relaxation and single point, in our DFT code, 4 runs (155 atoms): 227 to 272 s each on 8 vCPUs (AMD EPYC, AMD EPYC 9755).", "HSE06 relaxation and single point, in our DFT code, 3 runs (155 atoms): 19 to 30 s each on one H200.", "the whole cell's rough r²SCAN force constants, by finite differences, in our DFT code, 3 runs (155 atoms): 151 to 175 s each on one H100.", "the whole cell's rough r²SCAN force constants, by finite differences, in our DFT code, 4 runs (155 atoms): 148 to 181 s each on one H200.", "single points in HSE06, DD-PBE0, HISS, with the search for lower states, in our DFT code, 2 runs (155 atoms): 41 to 56 s each on one H100.", "HSE06 saddle search and single point, in our DFT code (155 atoms): 26 s on one H100.", "HSE06 relaxation and single point, in our DFT code (155 atoms): 25 s on one H100.", "single points in r²SCAN, HSE06, DD-PBE0, HISS, with the search for lower states, in our DFT code, 2 runs (155 atoms): 40 to 41 s each on one H100."]}